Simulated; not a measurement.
{"formula": "In2SnS4", "space_group": "Pnma", "property": "Bader charges", "method": {"name": "r²SCAN, with Bader's analysis of the density", "program": "our DFT code", "known_error": "In our tests on over 100 crystals, our DFT code's and VASP's mean charges of an element differed by 0.01 e in the median, and by about 0.3 e at most, in perchlorates, where our DFT code's match a calculation with all the electrons."}, "notes": ["Sites are numbered by element in the order of the structure's list, and are given only where an element's atoms differ by 0.05 e or more.", "A Bader charge is not an oxidation state: in a salt it's usually smaller, and in an alloy it also counts how the atoms share the space.", "Our own script averages the atoms' charges, and gives any maximum of the density on a bond between two like atoms of a non-metal or metalloid to those atoms.", "The values leave out spin–orbit coupling."], "structure": {"cell": {"a": 12.535, "b": 3.943, "c": 13.19}, "sites": [["In", "4c", 0.0683, 0.25, 0.0996], ["In", "4c", 0.1119, 0.25, 0.6305], ["Sn", "4c", 0.2945, 0.25, 0.8648], ["S", "4c", 0.0882, 0.25, 0.444], ["S", "4c", 0.2738, 0.25, 0.1769], ["S", "4c", 0.3802, 0.25, 0.4801], ["S", "4c", 0.4663, 0.25, 0.736]], "relaxed_in": "r²SCAN", "starting_structure": "a guess, made by putting other elements into another crystal's structure, and relaxing or resizing it with learned potentials"}, "values": {"mean_charges_e": {"In": 1.41, "Sn": 1.09, "S": -0.98}, "charges_of_unlike_sites_e": {"In1": 1.44, "In2": 1.38}, "mean_basin_volumes_Å3": {"In": 16.4, "Sn": 23.4, "S": 26.7}}, "ground_state": {"method": "r²SCAN", "program": "our DFT code", "energy_above_hull_meV_per_atom": 22, "magnetic_order": "none"}, "notes_on_the_results": {"notes": ["The remaining notes are on the crystal's structure and ground state.", "At its size, the gap in r²SCAN is typically 20 to 40% too narrow, by our tests, and can be under half the real one."]}, "run_times": {"this_property": ["Our DFT code, r²SCAN single point with Bader charges (28 atoms, 56 k-points): 24 s on 16 vCPUs (AMD EPYC)."]}}